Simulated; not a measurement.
{"series": "Selective deposition: Ru(tmm)(CO)₃ [tricarbonyl(trimethylenemethane)ruthenium] on a layer of triazole [1,2,4-triazole] on each surface", "what_changes": "the surface", "about": "These values are gathered from the members' own records, and the series may have further members that aren't given here. A pair of members is compared in the methods that have both. The methods disagree on it if two put it in opposite orders, each by more than any stated margin, and it's otherwise too close to tell if one is within that margin. Signs are counted likewise. A percentage is null where the mean size is within the margin. Agreement between methods doesn't show that they're right.", "quantities": [{"quantity": "the whole precursor's adsorption energy on the full layer, in eV", "methods_and_checks": ["Plane-wave PAW DFT on slabs in the DFT code. Learned potentials proposed the structures, r²SCAN+rVV10 converged them, and any other method is a single point on those. Energies have no zero-point terms. Each member has the fastest of its searched reactions, by transition-state theory at 250 °C and 10 Pa, so the sort can change along the series. A product can fall back until its by-product leaves, or until a further step uses it up, which is assumed to take a second. An H atom that splits off an arriving molecule on a metal is assumed not to return. The layer is one packing in a small periodic cell, on an ideal slab, and a missing molecule repeats in every cell. A real layer has a range of gaps, and boundaries and dirt, and can spread aside to make room. A co-reactant can also change it, as by hydrolysing a silane's remaining ligands. So these numbers don't say whether a real film grows. No barrier in a layer has been checked against a measurement. Forty cases on layers were searched again, from another seed and with twice the effort. In r²SCAN+rVV10, 76 bound states moved by 0.06 eV on average (5% of the binding), and three were lower by 0.2 to 0.9 eV. 126 reactions' tops moved by 0.15 eV (13% of their mean distance from the gas's level): 12 were lower by 0.2 to 1.3 eV, and 14 higher by 0.2 to 1.0. So the fastest rate at 250 °C moved over a hundredfold on 17 of 75 faces. Both searches share their potentials and their rules for sites, and can miss the same path. These are calculated steps on ideal slabs, and no forecast of whether or where a film grows, even where the methods agree. A rule that we built on such steps called 22 of 50 published cases of selective deposition rightly (44%), where always saying “no selectivity” gets 25."], "members": [{"member": "amorphous SiO₂ with 4.1 OH per nm²", "r²SCAN+rVV10": -0.6, "rev-vdW-DF2": -0.51, "optB88-vdW": -0.77, "HSE06-D3(BJ)": -0.61, "ωB97M-V": -0.64}, {"member": "amorphous Si₃N₄ with 4.3 NH₂ and 4.3 NH per nm²", "r²SCAN+rVV10": -0.69, "rev-vdW-DF2": -0.58, "optB88-vdW": -0.83, "HSE06-D3(BJ)": -0.68}, {"member": "bare Cu(111)", "r²SCAN+rVV10": -0.46, "rev-vdW-DF2": -0.41, "optB88-vdW": -0.58}, {"member": "bare TiN(100)", "r²SCAN+rVV10": -0.65, "rev-vdW-DF2": -0.54, "optB88-vdW": -0.74}]}, {"quantity": "the energy of the fastest reaction's top on the full layer, from the reactants, in eV", "methods_and_checks": ["Plane-wave PAW DFT on slabs in the DFT code. Learned potentials proposed the structures, r²SCAN+rVV10 converged them, and any other method is a single point on those. Energies have no zero-point terms. Each member has the fastest of its searched reactions, by transition-state theory at 250 °C and 10 Pa, so the sort can change along the series. A product can fall back until its by-product leaves, or until a further step uses it up, which is assumed to take a second. An H atom that splits off an arriving molecule on a metal is assumed not to return. The layer is one packing in a small periodic cell, on an ideal slab, and a missing molecule repeats in every cell. A real layer has a range of gaps, and boundaries and dirt, and can spread aside to make room. A co-reactant can also change it, as by hydrolysing a silane's remaining ligands. So these numbers don't say whether a real film grows. No barrier in a layer has been checked against a measurement. Forty cases on layers were searched again, from another seed and with twice the effort. In r²SCAN+rVV10, 76 bound states moved by 0.06 eV on average (5% of the binding), and three were lower by 0.2 to 0.9 eV. 126 reactions' tops moved by 0.15 eV (13% of their mean distance from the gas's level): 12 were lower by 0.2 to 1.3 eV, and 14 higher by 0.2 to 1.0. So the fastest rate at 250 °C moved over a hundredfold on 17 of 75 faces. Both searches share their potentials and their rules for sites, and can miss the same path. These are calculated steps on ideal slabs, and no forecast of whether or where a film grows, even where the methods agree. A rule that we built on such steps called 22 of 50 published cases of selective deposition rightly (44%), where always saying “no selectivity” gets 25."], "members": [{"member": "amorphous SiO₂ with 4.1 OH per nm²", "note": "[C₂H₂N₃]* + Ru(tmm)(CO)₃ → [C₂H₂N₃]Ru(tmm)(CO)₂* + CO, where the inhibitor's group is in square brackets.", "r²SCAN+rVV10": 1.26, "rev-vdW-DF2": 1.27, "optB88-vdW": 1.05, "HSE06-D3(BJ)": 1.32, "ωB97M-V": 1.17}, {"member": "amorphous Si₃N₄ with 4.3 NH₂ and 4.3 NH per nm²", "note": "Ru(tmm)(CO)₃ → Ru(tmm)(CO)₂* + CO. Its product has no bond to the surface, and may desorb.", "r²SCAN+rVV10": 1.33, "rev-vdW-DF2": 1.47, "optB88-vdW": 1.08, "HSE06-D3(BJ)": 1.34}, {"member": "bare Cu(111)", "note": "[C₂H₂N₃]* + Ru(tmm)(CO)₃ → [C₂H₂N₃]Ru(tmm)(CO)₂* + CO, where the inhibitor's group is in square brackets.", "r²SCAN+rVV10": 0.93, "rev-vdW-DF2": 0.9, "optB88-vdW": 0.58}, {"member": "bare TiN(100)", "note": "[C₂H₂N₃]* + Ru(tmm)(CO)₃ → [C₂H₂N₃]Ru(tmm)(CO)₂* + CO, where the inhibitor's group is in square brackets. The single point of the reaction's top lies 0.09 eV below the run that made its structure, so the two are probably in different electronic states.", "r²SCAN+rVV10": 0.66, "rev-vdW-DF2": 0.69, "optB88-vdW": 0.41}]}, {"quantity": "the whole precursor's adsorption energy on the layer with one molecule missing, in eV", "methods_and_checks": ["Plane-wave PAW DFT on slabs in the DFT code. Learned potentials proposed the structures, r²SCAN+rVV10 converged them, and any other method is a single point on those. Energies have no zero-point terms. Each member has the fastest of its searched reactions, by transition-state theory at 250 °C and 10 Pa, so the sort can change along the series. A product can fall back until its by-product leaves, or until a further step uses it up, which is assumed to take a second. An H atom that splits off an arriving molecule on a metal is assumed not to return. The layer is one packing in a small periodic cell, on an ideal slab, and a missing molecule repeats in every cell. A real layer has a range of gaps, and boundaries and dirt, and can spread aside to make room. A co-reactant can also change it, as by hydrolysing a silane's remaining ligands. So these numbers don't say whether a real film grows. No barrier in a layer has been checked against a measurement. Forty cases on layers were searched again, from another seed and with twice the effort. In r²SCAN+rVV10, 76 bound states moved by 0.06 eV on average (5% of the binding), and three were lower by 0.2 to 0.9 eV. 126 reactions' tops moved by 0.15 eV (13% of their mean distance from the gas's level): 12 were lower by 0.2 to 1.3 eV, and 14 higher by 0.2 to 1.0. So the fastest rate at 250 °C moved over a hundredfold on 17 of 75 faces. Both searches share their potentials and their rules for sites, and can miss the same path. These are calculated steps on ideal slabs, and no forecast of whether or where a film grows, even where the methods agree. A rule that we built on such steps called 22 of 50 published cases of selective deposition rightly (44%), where always saying “no selectivity” gets 25."], "members": [{"member": "amorphous SiO₂ with 4.1 OH per nm²", "r²SCAN+rVV10": -0.66, "rev-vdW-DF2": -0.61, "optB88-vdW": -0.85, "HSE06-D3(BJ)": -0.7, "ωB97M-V": -0.7}, {"member": "amorphous Si₃N₄ with 4.3 NH₂ and 4.3 NH per nm²", "r²SCAN+rVV10": -0.81, "rev-vdW-DF2": -0.7, "optB88-vdW": -0.96, "HSE06-D3(BJ)": -0.8, "ωB97M-V": -0.86}, {"member": "bare Cu(111)", "r²SCAN+rVV10": -0.61, "rev-vdW-DF2": -0.43, "optB88-vdW": -0.72}, {"member": "bare TiN(100)", "r²SCAN+rVV10": -0.97, "rev-vdW-DF2": -0.72, "optB88-vdW": -1.02}]}, {"quantity": "the energy of the fastest reaction's top on the layer with one molecule missing, from the reactants, in eV", "methods_and_checks": ["Plane-wave PAW DFT on slabs in the DFT code. Learned potentials proposed the structures, r²SCAN+rVV10 converged them, and any other method is a single point on those. Energies have no zero-point terms. Each member has the fastest of its searched reactions, by transition-state theory at 250 °C and 10 Pa, so the sort can change along the series. A product can fall back until its by-product leaves, or until a further step uses it up, which is assumed to take a second. An H atom that splits off an arriving molecule on a metal is assumed not to return. The layer is one packing in a small periodic cell, on an ideal slab, and a missing molecule repeats in every cell. A real layer has a range of gaps, and boundaries and dirt, and can spread aside to make room. A co-reactant can also change it, as by hydrolysing a silane's remaining ligands. So these numbers don't say whether a real film grows. No barrier in a layer has been checked against a measurement. Forty cases on layers were searched again, from another seed and with twice the effort. In r²SCAN+rVV10, 76 bound states moved by 0.06 eV on average (5% of the binding), and three were lower by 0.2 to 0.9 eV. 126 reactions' tops moved by 0.15 eV (13% of their mean distance from the gas's level): 12 were lower by 0.2 to 1.3 eV, and 14 higher by 0.2 to 1.0. So the fastest rate at 250 °C moved over a hundredfold on 17 of 75 faces. Both searches share their potentials and their rules for sites, and can miss the same path. These are calculated steps on ideal slabs, and no forecast of whether or where a film grows, even where the methods agree. A rule that we built on such steps called 22 of 50 published cases of selective deposition rightly (44%), where always saying “no selectivity” gets 25."], "members": [{"member": "amorphous SiO₂ with 4.1 OH per nm²", "note": "O–H* + Ru(tmm)(CO)₃ → O–Ru(CO)₃(tmm·H)*.", "r²SCAN+rVV10": 0.88, "rev-vdW-DF2": 0.95, "optB88-vdW": 0.58, "HSE06-D3(BJ)": 0.97, "ωB97M-V": 0.84}, {"member": "amorphous Si₃N₄ with 4.3 NH₂ and 4.3 NH per nm²", "note": "[C₂H₂N₃]* + Ru(tmm)(CO)₃ → [C₂H₂N₃]Ru(tmm)(CO)₂* + CO, where the inhibitor's group is in square brackets. Its top is a constrained structure, and no saddle.", "r²SCAN+rVV10": 0.26, "rev-vdW-DF2": 0.36, "optB88-vdW": 0.11, "HSE06-D3(BJ)": 0.34, "ωB97M-V": 0.21}, {"member": "bare Cu(111)", "note": "[C₂H₂N₃]* + Ru(tmm)(CO)₃ → [C₂H₂N₃]Ru(tmm)(CO)₂* + CO, where the inhibitor's group is in square brackets. Its top is a constrained structure, and no saddle.", "r²SCAN+rVV10": 1.06, "rev-vdW-DF2": 1.07, "optB88-vdW": 0.8}, {"member": "bare TiN(100)", "note": "[C₂H₂N₃]* + Ru(tmm)(CO)₃ → [C₂H₂N₃]Ru(tmm)(CO)₂* + CO, where the inhibitor's group is in square brackets. The single point of the reaction's top lies 0.08 eV below the run that made its structure, so the two are probably in different electronic states.", "r²SCAN+rVV10": 0.76, "rev-vdW-DF2": 0.79, "optB88-vdW": 0.51}]}]}